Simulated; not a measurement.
{"material": "P4/mbm RbAlF₄(001) on P-1 HfZrO₄(001) [baddeleyite (001)]", "family": "junctions of semiconductors and insulators", "design": {"substrate": "HfZrO4", "film": "RbAlF4", "fit": 1}, "method": "One abrupt interface between two stoichiometric slabs in vacuum, at 0 K, with the film strained to the substrate. Indices are on the axes of each space group's standard setting. Each crystal was relaxed beforehand in r²SCAN+rVV10 in VASP. The learned potential PET-MAD ranked its faces and endings, and with D3 chose the arrangement, and but for magnetic metals and some other magnets set the film's thinning and inner displacements and each slab's far face, which DFT holds as they are. r²SCAN+rVV10 in our DFT code (PAW, 480 eV, dipole correction) relaxed up to 6 Å on each side of the interface, and the same atoms of each slab alone, for up to three pairs of endings. The values are those of the pair with the highest work of separation less the cost of its two cuts, which is the potential's less what the bare slabs gain in DFT. Band edges are those of the unstrained bulk crystals in HSE06, plus any spin–orbit shift from r²SCAN in VASP, lined up by the atoms' potentials in each slab's middle, and followed to the interface along any field there.", "check_against_measurements": {"summary": "The valence offsets were compared with published measurements on 103 pairs, whatever face was measured, and the conduction offsets on 40, many of them derived from measured gaps. They were 0.91 and 0.93 eV off (root mean square). Half of the valence offsets were within 0.38 eV, but 19 missed by over 1 eV, and the worst by 3.9 eV. Sorted afterwards, those with a face that is said to be made neutral by a partly filled plane, or with a warning of a field, did no better than predicting no change, and those with a gap of over 6 eV were about 1.2 eV off. The work and the dipole are unchecked. About a fifth of the library was added after this comparison: most of its magnets, ordered alloys and semimetals, every crystal of over 24 atoms, and those with Pr, Nd or a noble gas.", "properties": {"valence offset": {"bar": "missed, with a mean error in a change of 0.92 eV, against a bar of 0.35 and 1.76 for predicting no change", "least_change_taken_as_resolved": "0.95 eV"}, "conduction offset": {"bar": "missed, with a mean error in a change of 0.70 eV, against a bar of 0.35 and 1.42 for predicting no change", "least_change_taken_as_resolved": "0.95 eV"}}}, "warnings": ["HfZrO₄ is a small ordered cell, which stands for a crystal whose mixed atoms are usually disordered. Its gap and band edges may differ from a random one's by a few tenths of an eV.", "Nothing tests how far the two crystals would react in time, or whether this interface could be grown. Other faces, endings or oxygen contents can give very different values."], "caution": "Some of these results are doubtful; see the notes after them.", "substrate": {"formula": "HfZrO4", "space_group": "P-1", "lattice_lengths_A": [5.118, 5.194, 5.295], "face": "(001)", "cells_in_the_ending": 1, "outer_planes_before_relaxing": "O, ZrO at 0.8 Å, HfO at 1.6 Å, O₂ at 2.5 Å (the cut goes through a plane of O₂, and leaves it partly filled, with O)", "on_the_relaxed_bare_face": "each element's outermost atom lies at a depth of 0.0 Å for O, 0.9 Å for Zr and 1.2 Å for Hf", "hse06_gap_eV": 5.37, "r2scan_rvv10_gap_without_spin_orbit_coupling_eV": 4.29, "spin_orbit_coupling_included": true, "bare_ionisation_energy_eV": 8.3, "bare_electron_affinity_eV": 2.93}, "film": {"formula": "RbAlF4", "space_group": "P4/mbm", "lattice_lengths_A": [5.074, 5.074, 6.233], "face": "(001)", "cells_in_the_ending": 1, "outer_planes_before_relaxing": "Rb, F₂ at 1.4 Å (the cut goes through a plane of Rb₂, and leaves it partly filled, with Rb)", "on_the_relaxed_bare_face": "each element's outermost atom lies at a depth of 0.0 Å for Rb, 0.7 Å for F and 2.5 Å for Al", "note": "The lattice lengths are the unstrained crystal's, and the bare levels the strained film's.", "hse06_gap_eV": 9.66, "r2scan_rvv10_gap_without_spin_orbit_coupling_eV": 8.23, "spin_orbit_coupling_included": true, "bare_ionisation_energy_eV": 7.6, "bare_electron_affinity_eV": -2.06}, "fit": "1 cell of RbAlF₄(001) on 1 of HfZrO₄(001), with [010] along [100], in 26.6 Å² and 84 atoms; the film is strained by +2.4% and +0.9% in the plane and −0.7% along its normal", "values": {"valence_offset_eV": 0.04, "conduction_offset_eV": 4.33, "work_of_separation_J_per_m2": 0.23, "shortest_distance_across_A": 2.97, "interface_dipole_eV": -0.65, "alignment": "between types I and II, as the two valence edges are nearly level"}, "standard_errors": {}, "definitions": {"valence_offset_eV": "The film's valence edge less the substrate's.", "conduction_offset_eV": "The film's conduction edge less the substrate's.", "work_of_separation_J_per_m2": "The energy to part the interface into two relaxed slabs, with the film still strained.", "shortest_distance_across_A": "The shortest distance between an atom of the substrate and one of the film.", "interface_dipole_eV": "How far joining raises the film's levels against the substrate's, from where a common vacuum level puts them."}, "search": ["the learned potential PET-MAD, with D3's dispersion, relaxed 32 placings of 2 pairs of endings, and has a work of separation of 0.30 J/m² for this one", "HfZrO₄ ends, before relaxing and in one cell of its face, in O, ZrO at 0.8 Å, HfO at 1.6 Å, O₂ at 2.5 Å (the cut goes through a plane of O₂, and leaves it partly filled, with O)", "RbAlF₄ ends, before relaxing and in one cell of its face, in Rb, F₂ at 1.4 Å (the cut goes through a plane of Rb₂, and leaves it partly filled, with Rb)", "HfZrO₄'s indices are on its ordered cell's axes, and its (001) is the (001) face of its parent baddeleyite"], "other_endings": ["in the same DFT with HfZrO₄ ending in O, HfO at 0.8 Å, ZrO at 1.5 Å, O₂ at 2.5 Å (the cut goes through a plane of O₂, and leaves it partly filled, with O), which ranks 0.05 J/m² behind: valence offset +0.15 eV, conduction offset +4.44 eV, dipole −0.60 eV and work of separation 0.23 J/m², with a bare ionisation energy of 8.36 eV for HfZrO₄ and Rb–O nearest across (its joined cell's furthest atom, of Rb, moved 0.66 Å)"], "bonding": "shortest distance across 2.97 Å (Rb–O, the film's atom first); contacts within 1.17 times their covalent radii and 0.7 Å of both atoms' shortest: Rb–O 7.5 per nm² at 2.97–3.03 Å", "structure": {"cell_A": [[5.118, 0.0, 0.0], [0.012, 5.194, 0.0], [0.0, 0.0, 53.76]], "symbols": "O O Zr Hf O O O O Hf Zr O O O O Zr Hf O O O O Hf Zr O O O O Zr Hf O O O O Hf Zr O O O O Zr Hf O O O O Hf Zr O O Rb F F Al Al F F F F F F Rb Rb F F Al Al F F F F F F Rb Rb F F Al Al F F F F F F Rb", "substrate_atoms": 48, "positions_from_the_learned_potential_A": [[2.81, 3.72, 6.86], [5.11, 1.07, 7.2], [1.57, 5.01, 7.75], [3.94, 2.48, 8.04], [0.36, 3.68, 8.52], [2.36, 1.36, 8.92], [2.75, 4.0, 9.43], [4.69, 1.72, 9.97], [1.27, 2.86, 10.34], [3.51, 0.26, 10.72], [0.07, 4.31, 11.09], [1.92, 1.36, 11.68], [2.39, 3.86, 11.99], [4.22, 0.89, 12.68], [0.84, 5.0, 12.95], [3.05, 2.41, 13.38], [4.78, 3.48, 13.66], [1.48, 1.3, 14.36], [1.98, 3.94, 14.58], [3.81, 1.76, 15.28], [0.41, 2.83, 15.56], [2.62, 0.24, 15.98], [4.36, 4.34, 16.26], [1.04, 1.37, 16.97], [1.56, 3.86, 17.19], [3.35, 0.88, 17.9], [5.09, 4.99, 18.18], [2.19, 2.4, 18.6], [3.91, 3.47, 18.88], [0.62, 1.28, 19.58], [1.12, 3.93, 19.8], [2.94, 1.75, 20.5], [4.67, 2.82, 20.78], [1.76, 0.23, 21.21], [3.5, 4.33, 21.48], [0.21, 1.36, 22.18], [0.69, 3.87, 22.49], [2.53, 0.92, 23.09], [4.21, 4.97, 23.43], [1.33, 2.37, 23.81], [3.03, 3.5, 24.2], [4.97, 1.23, 24.74], [0.24, 3.87, 25.25], [2.23, 1.57, 25.66], [3.77, 2.76, 26.12], [1.02, 0.23, 26.4], [2.64, 4.19, 26.96], [4.87, 1.49, 27.3], [1.0, 2.74, 46.9], [3.56, 2.73, 46.16], [0.98, 0.15, 46.16], [3.55, 2.74, 44.39], [0.99, 0.14, 44.4], [5.03, 3.84, 44.39], [2.08, 1.63, 44.39], [2.45, 4.21, 44.4], [4.65, 1.26, 44.38], [3.55, 2.74, 42.64], [0.99, 0.14, 42.64], [1.0, 2.74, 41.27], [3.55, 0.14, 41.27], [3.56, 2.74, 39.93], [0.99, 0.14, 39.93], [3.56, 2.74, 38.18], [0.99, 0.14, 38.18], [5.06, 3.82, 38.18], [2.05, 1.66, 38.18], [2.5, 4.26, 38.18], [4.61, 1.22, 38.18], [3.56, 2.74, 36.42], [0.99, 0.14, 36.42], [1.0, 2.74, 35.08], [3.55, 0.14, 35.08], [3.54, 2.71, 33.78], [0.99, 0.15, 33.78], [3.56, 2.72, 32.01], [0.99, 0.13, 32.01], [4.98, 3.88, 32.07], [2.13, 1.56, 32.02], [2.44, 4.18, 32.06], [4.67, 1.26, 32.03], [3.56, 2.75, 30.26], [0.99, 0.09, 30.25], [3.55, 0.15, 29.53]], "relaxed_positions_A": [[2.81, 3.72, 6.86], [5.11, 1.07, 7.2], [1.57, 5.01, 7.75], [3.94, 2.48, 8.04], [0.36, 3.68, 8.52], [2.36, 1.36, 8.92], [2.75, 4.0, 9.43], [4.69, 1.72, 9.97], [1.27, 2.86, 10.34], [3.51, 0.26, 10.72], [0.07, 4.31, 11.09], [1.92, 1.36, 11.68], [2.39, 3.86, 11.99], [4.22, 0.89, 12.68], [0.84, 5.0, 12.95], [3.05, 2.41, 13.38], [4.78, 3.48, 13.66], [1.48, 1.3, 14.36], [1.98, 3.94, 14.58], [3.81, 1.76, 15.28], [0.41, 2.83, 15.56], [2.62, 0.24, 15.98], [4.36, 4.34, 16.26], [1.04, 1.37, 16.97], [1.56, 3.86, 17.19], [3.35, 0.88, 17.9], [5.09, 4.99, 18.18], [2.19, 2.4, 18.6], [3.91, 3.47, 18.88], [0.62, 1.28, 19.58], [1.12, 3.93, 19.8], [2.94, 1.75, 20.5], [4.67, 2.82, 20.78], [1.76, 0.23, 21.21], [3.5, 4.33, 21.48], [0.2, 1.37, 22.17], [0.69, 3.87, 22.48], [2.53, 0.91, 23.09], [4.21, 4.97, 23.43], [1.33, 2.37, 23.82], [3.04, 3.48, 24.17], [4.97, 1.22, 24.73], [0.25, 3.87, 25.23], [2.22, 1.57, 25.66], [3.77, 2.76, 26.11], [1.01, 0.23, 26.42], [2.66, 4.2, 26.92], [4.87, 1.51, 27.28], [0.99, 2.73, 46.92], [3.55, 2.72, 46.17], [0.97, 0.13, 46.18], [3.54, 2.72, 44.41], [0.98, 0.13, 44.41], [5.02, 3.83, 44.41], [2.07, 1.62, 44.41], [2.44, 4.19, 44.42], [4.64, 1.25, 44.4], [3.54, 2.73, 42.65], [0.98, 0.13, 42.66], [0.99, 2.73, 41.29], [3.54, 0.13, 41.29], [3.55, 2.73, 39.95], [0.98, 0.13, 39.95], [3.55, 2.73, 38.19], [0.98, 0.13, 38.19], [5.05, 3.8, 38.19], [2.04, 1.65, 38.19], [2.5, 4.25, 38.19], [4.6, 1.21, 38.19], [3.55, 2.73, 36.44], [0.98, 0.13, 36.44], [0.99, 2.73, 35.1], [3.54, 0.13, 35.1], [3.54, 2.7, 33.75], [0.99, 0.16, 33.75], [3.55, 2.73, 31.99], [0.99, 0.13, 32.0], [5.0, 3.86, 32.04], [2.11, 1.59, 31.97], [2.46, 4.21, 32.02], [4.65, 1.24, 31.99], [3.56, 2.76, 30.24], [0.98, 0.09, 30.23], [3.54, 0.16, 29.58]], "largest_force_eV_per_A": 0.054}, "notes_on_the_results": {"warnings": ["HfZrO₄'s bare levels, and so the dipole, are those of its partly filled plane, and may be far from a real surface's. So may the line-up, where the crystals hardly bond.", "RbAlF₄'s bare levels, and so the dipole, are those of its partly filled plane, and may be far from a real surface's. So may the line-up, where the crystals hardly bond."]}, "run_times": ["structure search with the learned potential PET-MAD and D3 (84 atoms): 202 s on 16 vCPUs (AMD EPYC).", "r²SCAN+rVV10 potentials and edges of a bulk crystal in our DFT code, 2 runs (12 atoms): 6 to 7 s each on 16 vCPUs (AMD EPYC).", "HSE06 band edges of a bulk crystal in our DFT code, 2 runs (12 atoms): 9 s each on 16 vCPUs (AMD EPYC).", "r²SCAN+rVV10 relaxation of a slab in our DFT code, 5 runs (36 to 84 atoms): 54 to 257 s each on 16 vCPUs (AMD EPYC, Intel Xeon).", "r²SCAN+rVV10 single point of a slab in our DFT code, 5 runs (36 to 84 atoms): 12 to 62 s each on 16 vCPUs (AMD EPYC)."]}